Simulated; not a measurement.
{"series": "Selective deposition: Mo(NMe₂)₄ [tetrakis(dimethylamido)molybdenum] on a layer of each inhibitor on bare Mo(110)", "what_changes": "the inhibitor", "about": "These values are gathered from the members' own records, and the series may have further members that aren't given here. A pair of members is compared in the methods that have both. The methods disagree on it if two put it in opposite orders, each by more than any stated margin, and it's otherwise too close to tell if one is within that margin. Signs are counted likewise. A percentage is null where the mean size is within the margin. Agreement between methods doesn't show that they're right.", "quantities": [{"quantity": "the whole precursor's adsorption energy on the full layer, in eV", "methods_and_checks": ["Plane-wave PAW DFT on slabs in the DFT code. Learned potentials proposed the structures, r²SCAN+rVV10 converged them, and any other method is a single point on those. Energies have no zero-point terms. Each member has the fastest of its searched reactions, by transition-state theory at 250 °C and 10 Pa, so the sort can change along the series. A product can fall back until its by-product leaves, or until a further step uses it up, which is assumed to take a second. An H atom that splits off an arriving molecule on a metal is assumed not to return. The layer is one packing in a small periodic cell, on an ideal slab, and a missing molecule repeats in every cell. A real layer has a range of gaps, and boundaries and dirt, and can spread aside to make room. A co-reactant can also change it, as by hydrolysing a silane's remaining ligands. So these numbers don't say whether a real film grows. No barrier in a layer has been checked against a measurement. Forty cases on layers were searched again, from another seed and with twice the effort. In r²SCAN+rVV10, 76 bound states moved by 0.06 eV on average (5% of the binding), and three were lower by 0.2 to 0.9 eV. 126 reactions' tops moved by 0.15 eV (13% of their mean distance from the gas's level): 12 were lower by 0.2 to 1.3 eV, and 14 higher by 0.2 to 1.0. So the fastest rate at 250 °C moved over a hundredfold on 17 of 75 faces. Both searches share their potentials and their rules for sites, and can miss the same path. These are calculated steps on ideal slabs, and no forecast of whether or where a film grows, even where the methods agree. A rule that we built on such steps called 22 of 50 published cases of selective deposition rightly (44%), where always saying “no selectivity” gets 25."], "members": [{"member": "AcOH [acetic acid]", "note": "It's held by a transfer of charge, with no bond, and so this depends on its coverage.", "r²SCAN+rVV10": -1.21, "rev-vdW-DF2": -1.07, "optB88-vdW": -1.38}, {"member": "Hacac [acetylacetone (enol)]", "r²SCAN+rVV10": -0.73, "rev-vdW-DF2": -0.62, "optB88-vdW": -0.89}, {"member": "SiMe₃(NMe₂) [(dimethylamino)trimethylsilane]", "r²SCAN+rVV10": -0.62, "rev-vdW-DF2": -0.54, "optB88-vdW": -0.81}, {"member": "aniline", "r²SCAN+rVV10": -0.76, "rev-vdW-DF2": -0.67, "optB88-vdW": -0.9}]}, {"quantity": "the energy of the fastest reaction's top on the full layer, from the reactants, in eV"}, {"quantity": "the whole precursor's adsorption energy on the layer with one molecule missing, in eV", "methods_and_checks": ["Plane-wave PAW DFT on slabs in the DFT code. Learned potentials proposed the structures, r²SCAN+rVV10 converged them, and any other method is a single point on those. Energies have no zero-point terms. Each member has the fastest of its searched reactions, by transition-state theory at 250 °C and 10 Pa, so the sort can change along the series. A product can fall back until its by-product leaves, or until a further step uses it up, which is assumed to take a second. An H atom that splits off an arriving molecule on a metal is assumed not to return. The layer is one packing in a small periodic cell, on an ideal slab, and a missing molecule repeats in every cell. A real layer has a range of gaps, and boundaries and dirt, and can spread aside to make room. A co-reactant can also change it, as by hydrolysing a silane's remaining ligands. So these numbers don't say whether a real film grows. No barrier in a layer has been checked against a measurement. Forty cases on layers were searched again, from another seed and with twice the effort. In r²SCAN+rVV10, 76 bound states moved by 0.06 eV on average (5% of the binding), and three were lower by 0.2 to 0.9 eV. 126 reactions' tops moved by 0.15 eV (13% of their mean distance from the gas's level): 12 were lower by 0.2 to 1.3 eV, and 14 higher by 0.2 to 1.0. So the fastest rate at 250 °C moved over a hundredfold on 17 of 75 faces. Both searches share their potentials and their rules for sites, and can miss the same path. These are calculated steps on ideal slabs, and no forecast of whether or where a film grows, even where the methods agree. A rule that we built on such steps called 22 of 50 published cases of selective deposition rightly (44%), where always saying “no selectivity” gets 25."], "members": [{"member": "AcOH [acetic acid]", "note": "It's held by a transfer of charge, with no bond, and so this depends on its coverage.", "r²SCAN+rVV10": -1.62, "rev-vdW-DF2": -1.44, "optB88-vdW": -1.76}, {"member": "Hacac [acetylacetone (enol)]", "r²SCAN+rVV10": -0.92, "rev-vdW-DF2": -0.83, "optB88-vdW": -1.13}, {"member": "SiMe₃(NMe₂) [(dimethylamino)trimethylsilane]", "r²SCAN+rVV10": -3.1, "rev-vdW-DF2": -2.7, "optB88-vdW": -2.81}, {"member": "aniline", "r²SCAN+rVV10": -1.01, "rev-vdW-DF2": -0.84, "optB88-vdW": -1.09}]}, {"quantity": "the energy of the fastest reaction's top on the layer with one molecule missing, from the reactants, in eV"}]}